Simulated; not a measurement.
{"reaction": "Al(C2H5)3 + BH3 → AlH(C2H5)2 + BH2CH2CH3", "what": "Exchange of ligands in the gas: C2H5 on Al changes places with H on the B of BH3.", "about": "One reaction of two uncharged molecules in the gas. The first is a precursor for atomic layer or chemical vapour deposition, a fragment of one or the product of its earlier exchanges, and the other a co-reactant, etchant, by-product or radical that it may meet. Such reactions run where doses overlap, and are only analogues of those on a surface. The reaction was listed by rule, so the same pair may react faster in another way, and its molecules may never have been made. Each is taken as a monomer, though some, such as BH3 and many of Al's, dimerise. Formulas show which atoms are joined, and no multiple bonds.", "method": {"program": "PySCF 2.15.1, in Gaussian basis sets with density fitting. Elements beyond Kr have scalar-relativistic core potentials, and lighter ones no relativity.", "search": "The learned potential OrbMol-v2 searched each molecule's shapes, conformers and spins. It sought the path from random guesses with the bonds half made, and by drawing the free molecules together, and followed each saddle down on both sides. Isomers of one complex are taken to interconvert freely.", "structures": "The lowest few forms of each molecule and the lowest path's saddles were relaxed in ωB97X-D3(BJ), in def2-TZVP with def2-SVP on C and H. So were that path's intermediates, and the reactants' complex and the deepest one where the potential binds them by over 34 kJ/mol, in one whole spin. That functional also gave the harmonic vibrations (by finite differences), the dipoles, the Mayer bond orders and the Hirshfeld charges, whose free atoms are spherical, spin-restricted Hartree–Fock ones.", "energies": "Single points on those structures in def2-TZVPD, with no counterpoise correction. ωB97M-V is the main method, and each molecule has the spin that is lowest in it. Open shells are unrestricted, and so is a singlet saddle, pair's complex or molecule with a partly filled d shell, where ωB97X-D3(BJ) finds that lower. Those states were tested for stability only in that functional, from which the others start. The d⁰ molecules of Cr, Ru and Os were tested too, unless a doubt says otherwise, but are taken as open shells only where all four functionals prefer that by 8 kJ/mol or more, since exact exchange favours it. Other singlet molecules are restricted and untested. r²SCAN has no exact exchange, and usually puts barriers too low. Spin–orbit coupling is left out, but for the levels of free O, OH and halogen atoms, which are from separate first-order PBE0 runs in our DFT code.", "CCSD(T)": "On restricted Hartree–Fock orbitals with a frozen core, in def2-TZVPP, plus MP2's change on going to def2-QZVPP. It isn't extrapolated to a complete basis. Transition metals' outer s and p shells, and the d shells of Ga to Br and In to I, are correlated in these valence bases with no counterpoise correction, which overbinds their saddles and complexes (by up to 26 kJ/mol, or 39%, in a few tests in MP2).", "thermal_terms": "Ideal gases at 1 bar, of rigid rotors with unscaled harmonic vibrations, each in one conformer. The entropy of modes under about 100 cm⁻¹ is damped by Grimme's formula. All the methods share these terms.", "rates": "Transition-state theory from the free reactants over each saddle, with Eckart's tunnelling. That is in series with their meeting, as hard spheres 5 Å across, and with the products' parting, by detailed balance with such a meeting (or for a single product, with its falling apart at kT/h). They're forward rates, in the limit of high pressure, with any complex in a steady state. An error of 10 kJ/mol changes one eightfold at 300 °C. The shared entropies' error can be tenfold too, and isn't in the spread."}, "known_errors": ["Against measurements on small molecules, ωB97M-V missed three of our five marks. Its reaction enthalpies are off by 7 kJ/mol on average (8%) in 27 cases with no transition metal, which passed, and by 20 (24%) in 14 with one, which missed. Its 16 rates of abstraction are off threefold on average, which passed. Its 12 other rates are off twentyfold, and their changes between like cases by 106%, which missed. The worst are its only two of transition metals: Ti(NMe2)4 with NH3 is ten million times too slow, for no known reason, and Fe(CO)4 with H2, which changes spin, 20,000 times too fast. Its 20 activation energies are off by 7 kJ/mol (42%), which missed. In that order CCSD(T), which lacks that Ti case, is off by 6%, 16%, elevenfold, eightfold and 21%. Four more cases have no calculated rate. Nearly all the rates are of silanes and germanes, and none is of Mo, W, Ru, Rh or Ir, nor of an exchange between centres, a silylation, an addition to an oxo or a transfer of O.", "In 47 random cases with a rate, most of them small, a separate search from other random starts gave one over ten times higher in 1 (2%), by 300,000 times, and over ten times lower in 2.", "DFT refines only the potential's lowest saddle for a stage, unless that fails. "], "molecules": {"Al(C2H5)3": {"spin": "singlet", "reacting_bonds": ["Al–C 1.96 Å, order 1.03"], "charges_e": ["Al +0.57"], "dipole_D": 0.0, "symmetry_number": 3}, "BH3": {"spin": "singlet", "reacting_bonds": ["B–H 1.20 Å, order 0.98"], "charges_e": ["B +0.18"], "dipole_D": 0.0, "symmetry_number": 6}, "AlH(C2H5)2": {"spin": "singlet", "reacting_bonds": ["Al–H 1.60 Å, order 0.95"], "charges_e": ["Al +0.54"], "dipole_D": 0.71, "symmetry_number": 1}, "BH2CH2CH3": {"spin": "singlet", "reacting_bonds": ["B–C 1.56 Å, order 1.10"], "charges_e": ["B +0.17"], "dipole_D": 0.69, "symmetry_number": 1}}, "reaction_enthalpy_at_298_K_kJ_mol": {"ωB97M-V": -21.4, "PW6B95-D3(BJ)": -22.5, "PBE0-D3(BJ)": -23.8, "r²SCAN-D4": -23.0, "CCSD(T)": -17.7, "range": "6.1 kJ/mol, 28% of their mean size", "signs": "agree"}, "of_which_zero_point_kJ_mol": 1.6, "reaction_entropy_at_298_K_J_mol_K": 37.1, "ωB97M-V_reaction_free_energy_at_1_bar_kJ_mol": {"100 °C": -35.8, "200 °C": -40.2, "300 °C": -44.7, "400 °C": -49.4}, "paths": [{"whole_spin": "singlet", "tries": 100, "path": "The lowest found. A lower one may exist.", "stages": [{"no_barrier": "On the potential the free reactants can fall together into an intermediate with both the old and the new bonds with no barrier. ωB97X-D3(BJ) single points at 24 places on that approach, from +6 to -165 kJ/mol over those molecules in their lowest spins, show none over 4 kJ/mol, though one between two of them wouldn't show, and that functional and basis tend to bind more than ωB97M-V does."}, {"no_barrier": "On the potential the free products can fall together into an intermediate with both the old and the new bonds with no barrier. ωB97X-D3(BJ) single points at 17 places on that approach, from +4 to -150 kJ/mol over those molecules in their lowest spins, show none over 4 kJ/mol, though one between two of them wouldn't show, and that functional and basis tend to bind more than ωB97M-V does."}], "lowest_complexes_found": [{"what": "the products' complex", "enthalpy_over_the_free_reactants_at_298_K_kJ_mol": {"ωB97M-V": -164.3, "PW6B95-D3(BJ)": -176.5, "PBE0-D3(BJ)": -183.7, "r²SCAN-D4": -181.3, "range": "19.4 kJ/mol, 11% of their mean size", "signs": "agree"}, "entropy_at_298_K_J_mol_K": -152.6, "parting": ["Al–C 3.43 Å, order 0.00", "B–H 1.30 Å, order 0.52"], "forming": ["Al–H 1.75 Å, order 0.43", "B–C 1.60 Å, order 1.11"], "other_bonds_between_the_two": ["Al–B 2.20 Å, order 0.37", "Al–H 1.75 Å, order 0.43"], "charge_on_the_first_reactants_atoms_e": 0.15}, {"what": "an intermediate with both the old and the new bonds", "enthalpy_over_the_free_reactants_at_298_K_kJ_mol": {"ωB97M-V": -145.2, "PW6B95-D3(BJ)": -156.9, "PBE0-D3(BJ)": -163.7, "r²SCAN-D4": -161.2, "range": "18.5 kJ/mol, 12% of their mean size", "signs": "agree"}, "entropy_at_298_K_J_mol_K": -165.2, "parting": ["Al–C 2.21 Å, order 0.40", "B–H 1.29 Å, order 0.54"], "forming": ["Al–H 1.75 Å, order 0.42", "B–C 1.69 Å, order 0.77"], "other_bonds_between_the_two": ["Al–B 2.15 Å, order 0.34"], "charge_on_the_first_reactants_atoms_e": 0.23}]}], "rates": {"no_saddle": "The methods enter only by the reaction's free energy, so their agreement says nothing of the rate's error.", "°C": [100, 200, 300, 400], "log10_rate_constant_cm3_per_molecule_and_s": {"hard spheres": [-9.2, -9.2, -9.1, -9.1]}, "ωB97M-V_log10_chance_per_collision": [0.0, 0.0, 0.0, 0.0], "ωB97M-V_limited_at_300_°C_by": "the reactants' meeting, so this is only a ceiling, and the need to line up can make the real rate far lower"}, "doubts": ["Some of these results are doubtful; see the notes after them."], "notes_on_the_results": {"doubts": ["At 100 °C and 1 bar a complex's free energy in ωB97M-V is 72 kJ/mol under both the free reactants' and the products'. So once collisions have cooled it the pair can be held there, and the products may come far more slowly than this rate, which counts only free reactants."]}, "run_times": ["search over shapes, conformers and spins, with the learned potential OrbMol-v2, 4 runs (4 to 22 atoms): 12 to 98 s each on 4 vCPUs (AMD EPYC).", "ωB97X-D3(BJ) relaxations and vibrations, and single points in four functionals, in PySCF (22 atoms): 856 s on 8 vCPUs (AMD EPYC).", "ωB97X-D3(BJ) relaxations and vibrations, and single points in four functionals, in PySCF, 3 runs (4 to 16 atoms): 14 to 481 s each on 4 vCPUs (AMD EPYC, Intel Xeon).", "search for a reaction's path, with the learned potential OrbMol-v2 (26 atoms): 800 s on 16 vCPUs (AMD EPYC).", "ωB97X-D3(BJ) single points along a path, in PySCF, 2 runs (26 atoms): 273 to 334 s each on 8 vCPUs (AMD EPYC, Intel Xeon).", "ωB97X-D3(BJ) relaxation of a complex, its vibrations, and single points in four functionals, in PySCF, 2 runs (26 atoms): 1,170 to 1,372 s each on 8 vCPUs (AMD EPYC, Intel Xeon).", "CCSD(T) in a triple-zeta basis, and MP2 in that and a quadruple-zeta one, in PySCF (22 atoms): 1,993 s on 32 vCPUs (AMD EPYC).", "CCSD(T) in a triple-zeta basis, and MP2 in that and a quadruple-zeta one, in PySCF, 2 runs (4 to 10 atoms): 5 to 103 s each on 4 vCPUs (AMD EPYC, Intel Xeon).", "CCSD(T) in a triple-zeta basis, and MP2 in that and a quadruple-zeta one, in PySCF (16 atoms): 647 s on 16 vCPUs (AMD EPYC)."]}